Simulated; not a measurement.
{"series": "Pairs of Sn on a site of In with a defect on a site of In in bixbyite In2O3, at the charge 0", "what_changes": "the partner", "about": "These values are gathered from the members' own records, and the series may have further members that aren't given here. A pair of members is compared in the methods that have both. The methods disagree on it if two put it in opposite orders, each by more than any stated margin, and it's otherwise too close to tell if one is within that margin. Signs are counted likewise. A percentage is null where the mean size is within the margin. Agreement between methods doesn't show that they're right.", "quantities": [{"quantity": "the relaxation volume, in Å³", "methods_and_checks": ["Plane-wave PAW DFT, from supercells' stresses, with each method on its own lattice. Against measurements, and as a share of their mean size, HSE06 missed the volumes of 12 dopants in Si, Ge, GaAs and diamond by 20% on average, the pressure shifts of 16 levels in Si, Ge, GaAs and InP by 19%, and the traceless dipoles of 6 defects in Si and diamond by 26%, with every clear sign right. Most of those levels' shifts are largely the band's own. No other host was checked, and so no oxide or nitride."], "members": [{"member": "Mg on a site of In", "HSE06": -6.5, "DD-r²SCAN": -6.4, "r²SCAN": -6.7}, {"member": "Zn on a site of In", "HSE06": -5.9, "DD-r²SCAN": -6.0, "r²SCAN": -6.3}], "agreement": {"margin": 0.7, "all methods": {"on_each_member's_sign": {"agree": 2, "disagree": 0}, "on_each_pair's_order": {"agree": 0, "disagree": 0, "too_close_to_tell": 1}}, "DD-r²SCAN against HSE06": {"on_each_member's_sign": {"agree": 2, "disagree": 0}, "on_each_pair's_order": {"agree": 0, "disagree": 0, "too_close_to_tell": 1}, "mean_difference": 0.0, "mean_absolute_difference_as_percent_of_the_mean_size": 1.6, "mean_absolute_difference_in_changes_between_members_as_percent_of_their_mean_size": null}, "r²SCAN against HSE06": {"on_each_member's_sign": {"agree": 2, "disagree": 0}, "on_each_pair's_order": {"agree": 0, "disagree": 0, "too_close_to_tell": 1}, "mean_difference": -0.3, "mean_absolute_difference_as_percent_of_the_mean_size": 4.8, "mean_absolute_difference_in_changes_between_members_as_percent_of_their_mean_size": null}}}]}